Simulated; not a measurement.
{"property": "how strain changes a point defect's energies", "host": "SiGe ordered as zinc blende", "formula": "SiGe", "defect": "B on a site of Si paired with a vacancy of Si", "symbol": "B_Si–v_Si", "method": "Plane-wave PAW DFT, in a supercell of 256 sites with one k-point away from Γ, Gaussian smearing of 0.01 eV and no symmetry, at 0 K and without vibrations, dispersion or spin–orbit coupling. Each charge starts from its own lowest site, structure and spin, which a search of many sites, rebonded shapes and random moves had found in r²SCAN and HSE06, without strain and with an older build. Other low shapes or spins were tried again here, and any that came lower was taken. HSE06 relaxed the atoms to 0.005 eV/Å without strain, and to 0.01 at each strain of the series. DD-r²SCAN and r²SCAN each moved the atoms again, without strain. Each method has its own lattice and elastic constants, and its cutoff's middle is 390 eV in HSE06, 450 eV in DD-r²SCAN and 450 eV in r²SCAN. DD-r²SCAN is a dielectric-dependent global hybrid on r²SCAN, whose 7.7% of exact exchange is the inverse of r²SCAN's optical permittivity. G₀W₀ gives only the slope of the host's gap, on r²SCAN's orbitals and lattice and among 6×6×6 k-points. Each relaxed cell was searched for lower electronic states, with an open shell's net spin held. A strained one starts from the unstrained structure and magnetic order, so another form may come lower under strain. Dipoles come from the stress less the perfect supercell's, averaged over the defect's own symmetry. Charged formation energies have Kumagai and Oba's correction, with r²SCAN's static permittivity and its slope in the strain. Their dipoles take the band edge's own slope, in place of the program's estimated offset.", "known_error": "Against measurements, and as a share of their mean size, HSE06 missed the volumes of 12 dopants in Si, Ge, GaAs and diamond by 20% on average, the pressure shifts of 16 levels in Si, Ge, GaAs and InP by 19%, and the traceless dipoles of 6 defects in Si and diamond by 26%, with every clear sign right. Most of those levels' shifts are largely the band's own. No other host was checked, and so no oxide or nitride.", "definitions": "Strain and stress are positive in tension. The conventional cell's a lies along x and its b in the plane of x and y, and tensors are listed as xx, yy, zz, yz, xz and xy. The elastic dipole is minus the formation energy's slope in the strain, with the atoms' chemical potentials fixed. The relaxation volume is that energy's slope in the pressure, where 1 Å³ is 6.24 meV/GPa. It's the crystal's change of volume at a fixed number of sites. An atom's listed neighbours are only its nearest, and may leave out bonds that are over about a tenth longer. So these volumes and the series leave out the new site that a vacancy's atom may take elsewhere, which its formation volume and enthalpy would include. A charged defect's values depend on where its electrons go, and have the Fermi level tied to the valence band's top unless they name the conduction band. Where a strain splits either edge, dipoles and slopes take its mean, while the series takes the highest valence state and the lowest conduction one. Under biaxial strain the crystal is a film on the named plane with a free face, and under uniaxial stress a bar along the named direction with free sides, both by linear elasticity. Slopes are for the printed orientation under each equivalent plane or direction. The series takes at each sign the one that lowers the energy most, as if the defect could turn. Each charge is oriented and turned by itself, so the difference of two charges' printed slopes needn't be a level's.", "notes": ["At the charge -1: Another spin lay close in the search, so the spin is uncertain.", "At the charge -2: Another spin lay close in the search, so the spin is uncertain.", "At the charge -2: In the search this pair lay above its separated parts at every Fermi level, so it isn't bound, and would last only while they can't move.", "By the search it can also take the charge -3 and +1, at which it wasn't strained.", "At a biaxial strain of +1% in HSE06, the charge 0 may have changed its form, as an atom moved 0.22 Å and its spin moved.", "At a biaxial strain of +2% in HSE06, the charge 0 may have changed its form, as an atom moved 0.21 Å and its spin moved.", "The series has no value for the charge -2 at any strain, since its run didn't finish."], "host_crystal": {"space_group": "F-43m", "a_b_c_Å": {"HSE06": [5.551, 5.551, 5.551], "DD-r²SCAN": [5.539, 5.539, 5.539], "r²SCAN": [5.547, 5.547, 5.547]}, "volume_per_atom_Å3": {"HSE06": 21.38, "DD-r²SCAN": 21.24, "r²SCAN": 21.33}, "bulk_modulus_GPa": {"HSE06": 85, "DD-r²SCAN": 87, "r²SCAN": 84}, "elastic_constants_in_HSE06_GPa": {"C11": 150, "C12": 53, "C44": 76}, "band_gap_eV": {"HSE06": 1.1, "DD-r²SCAN": 1.08, "r²SCAN": 0.77}, "gap_under_pressure_meV_per_GPa": {"HSE06": -17.6, "DD-r²SCAN": -16.5, "r²SCAN": -17.5, "G₀W₀": -11.4}, "dipole_to_add_per_unit_charge_for_the_conduction_band_in_HSE06_eV": [-1.5, -1.5, -1.5, 0.0, 0.0, 0.0]}, "states": [{"charge": 0, "net_spin_μB": 1, "structure_in_HSE06": {"point_group_within_0.04_Å": "m", "in_words": "One B has 4 Ge at 2.07 to 2.19 Å, and lies on a site of Si, which in the perfect crystal has 4 neighbours at a mean 2.40 Å. A site of Si, which in the perfect crystal has 4 neighbours at a mean 2.40 Å, is empty, with 3 Ge at 2.17 to 2.32 Å and 1 Ge at 2.82 Å from its middle. The host's other largest moves are Ge by 0.50 Å. The largest moments, in μB, are 0.39 on Ge.", "nearest_atoms_Å": ["B -1.40 -1.40 -0.02", "Ge -0.34 -0.34 1.41", "Ge -0.14 -2.64 -1.23", "Ge -2.63 -0.14 -1.23", "Ge 0.18 2.59 -1.33", "Ge 2.59 0.18 -1.33", "Ge -2.63 -2.63 1.29", "Ge 2.74 2.75 1.35"]}, "Bader_charges_and_volumes_in_HSE06": "B -0.39 e and 13.1 Å³; the perfect host's Ge -0.29 e and 23.2 Å³; the perfect host's Si +0.29 e and 19.6 Å³", "elastic_dipole_eV": {"HSE06": [-14.0, -14.0, -10.9, 0.5, 0.5, 5.6], "DD-r²SCAN": [-13.7, -13.7, -10.8, 0.7, 0.7, 5.3], "r²SCAN": [-13.3, -13.3, -11.0, 0.7, 0.7, 4.8]}, "relaxation_volume_Å3": {"HSE06": -24.4, "DD-r²SCAN": -23.5, "r²SCAN": -23.9}, "slopes_of_the_formation_energy": {"meV_per_%_of_biaxial_strain": {"(0 0 1)": {"HSE06": 203, "DD-r²SCAN": 197, "r²SCAN": 190}, "(0 1 0), (1 0 0)": {"HSE06": 149, "DD-r²SCAN": 149, "r²SCAN": 150}}, "meV_per_%_of_strain_under_uniaxial_stress": {"[1 1 0]": {"HSE06": 39, "DD-r²SCAN": 41, "r²SCAN": 42}, "[1 -1 0]": {"HSE06": 156, "DD-r²SCAN": 149, "r²SCAN": 141}, "[1 0 -1], [0 1 -1]": {"HSE06": 77, "DD-r²SCAN": 79, "r²SCAN": 80}, "[0 1 1], [1 0 1]": {"HSE06": 67, "DD-r²SCAN": 65, "r²SCAN": 65}}}}, {"charge": -1, "net_spin_μB": 2, "structure_in_HSE06": {"point_group_within_0.04_Å": "m", "in_words": "One B has 4 Ge at 2.08 to 2.19 Å, and lies on a site of Si, which in the perfect crystal has 4 neighbours at a mean 2.40 Å. A site of Si, which in the perfect crystal has 4 neighbours at a mean 2.40 Å, is empty, with 3 Ge at 2.17 to 2.18 Å and 1 Ge at 2.78 Å from its middle. The host's other largest moves are Ge by 0.46 Å. The largest moments, in μB, are 0.32 on Ge, 0.32 on Ge and 0.31 on Ge.", "nearest_atoms_Å": ["B -1.40 -1.40 -0.03", "Ge -0.32 -0.32 1.39", "Ge -0.13 -2.63 -1.23", "Ge -2.63 -0.13 -1.23", "Ge 2.66 2.66 1.26", "Ge 0.13 2.65 -1.22", "Ge -2.63 -2.63 1.29", "Ge 2.65 0.13 -1.22"]}, "Bader_charges_and_volumes_in_HSE06": "B -0.39 e and 13.1 Å³", "elastic_dipole_eV": {"HSE06": [-12.9, -12.9, -14.6, 0.3, 0.3, 0.3], "DD-r²SCAN": [-12.7, -12.7, -14.3, 0.5, 0.5, 0.0], "r²SCAN": [-12.6, -12.6, -14.3, 0.7, 0.7, 0.0]}, "relaxation_volume_Å3": {"HSE06": -25.3, "DD-r²SCAN": -24.4, "r²SCAN": -25.0}, "relaxation_volume_with_the_Fermi_level_at_the_conduction_band_Å3": {"HSE06": -22.5, "DD-r²SCAN": -21.8, "r²SCAN": -22.2}, "slopes_of_the_formation_energy": {"meV_per_%_of_biaxial_strain": {"(0 0 1)": {"HSE06": 154, "DD-r²SCAN": 153, "r²SCAN": 152}, "(0 1 0), (1 0 0)": {"HSE06": 183, "DD-r²SCAN": 181, "r²SCAN": 181}}, "meV_per_%_of_strain_under_uniaxial_stress": {"[1 1 0]": {"HSE06": 72, "DD-r²SCAN": 73, "r²SCAN": 73}, "[1 -1 0]": {"HSE06": 77, "DD-r²SCAN": 74, "r²SCAN": 73}, "[1 0 -1], [0 1 -1]": {"HSE06": 92, "DD-r²SCAN": 93, "r²SCAN": 94}, "[0 1 1], [1 0 1]": {"HSE06": 85, "DD-r²SCAN": 82, "r²SCAN": 81}}}}, {"charge": -2, "net_spin_μB": 1, "structure_in_HSE06": {"point_group_within_0.04_Å": "m", "in_words": "One B has 4 Ge at 2.11 to 2.14 Å, and lies on a site of Si, which in the perfect crystal has 4 neighbours at a mean 2.40 Å. A site of Si, which in the perfect crystal has 4 neighbours at a mean 2.40 Å, is empty, with 1 Ge at 2.04 Å, 2 Ge at 2.19 Å and 1 Ge at 2.55 Å from its middle. The host's other largest moves are Ge by 0.37 Å and Ge by 0.35 Å. The largest moments, in μB, are -0.36 on Ge, 0.33 on Ge, 0.33 on Ge and 0.13 on Ge.", "nearest_atoms_Å": ["B -1.41 -1.41 -0.01", "Ge 2.61 2.61 1.13", "Ge -0.19 -0.19 1.20", "Ge -0.14 -2.62 -1.24", "Ge -2.62 -0.14 -1.24", "Ge -2.62 -2.62 1.25", "Ge 0.12 2.67 -1.24", "Ge 2.67 0.12 -1.24"]}, "Bader_charges_and_volumes_in_HSE06": "B -0.37 e and 12.9 Å³", "elastic_dipole_eV": {"HSE06": [-13.2, -13.2, -17.2, 0.8, 0.8, 2.4], "DD-r²SCAN": [-12.8, -12.8, -16.6, 0.3, 0.3, 2.3], "r²SCAN": [-12.8, -12.8, -16.6, 0.7, 0.7, 2.3]}, "relaxation_volume_Å3": {"HSE06": -27.3, "DD-r²SCAN": -26.0, "r²SCAN": -26.8}, "relaxation_volume_with_the_Fermi_level_at_the_conduction_band_Å3": {"HSE06": -21.7, "DD-r²SCAN": -20.7, "r²SCAN": -21.1}, "slopes_of_the_formation_energy": {"meV_per_%_of_biaxial_strain": {"(0 0 1)": {"HSE06": 142, "DD-r²SCAN": 140, "r²SCAN": 140}, "(0 1 0), (1 0 0)": {"HSE06": 210, "DD-r²SCAN": 204, "r²SCAN": 205}}, "meV_per_%_of_strain_under_uniaxial_stress": {"[1 1 0]": {"HSE06": 43, "DD-r²SCAN": 44, "r²SCAN": 44}, "[1 -1 0], [0 1 1], [1 0 1]": {"HSE06": 93, "DD-r²SCAN": 94, "r²SCAN": 91}, "[1 0 -1], [0 1 -1]": {"HSE06": 109, "DD-r²SCAN": 101, "r²SCAN": 106}}}}], "levels": [{"transition": "(0/-1)", "above_the_valence_band_eV": {"HSE06": 0.4, "DD-r²SCAN": 0.36, "r²SCAN": 0.24}, "growth_of_its_distance_from_the_valence_band_meV_per_GPa": {"HSE06": -6, "DD-r²SCAN": -6, "r²SCAN": -7}, "growth_of_its_distance_from_the_conduction_band_meV_per_GPa": {"HSE06": -12, "DD-r²SCAN": -11, "r²SCAN": -10}}, {"transition": "(-1/-2)", "above_the_valence_band_eV": {"HSE06": 0.85, "DD-r²SCAN": 0.77, "r²SCAN": 0.62}, "growth_of_its_distance_from_the_valence_band_meV_per_GPa": {"HSE06": -13, "DD-r²SCAN": -10, "r²SCAN": -11}, "growth_of_its_distance_from_the_conduction_band_meV_per_GPa": {"HSE06": -5, "DD-r²SCAN": -7, "r²SCAN": -7}}], "agreement_of_the_methods": "Each of the defect's volumes and slopes has 3 methods. Of the 26 that aren't close to zero, they agree on every sign, and their range is a median 4% of the largest size. They agree on the order of the charges' volumes.", "series_in_HSE06": {"hydrostatic_pressure": {"volume_change_%": [-1.5, 0.0, 1.5], "pressure_GPa": [1.32, 0.0, -1.23], "band_gap_eV": [1.074, 1.096, 1.118], "charge_0": {"change_in_formation_energy_meV": [-209, 0, 180], "mean_distance_from_B_to_its_4_nearest_Ge_Å": [2.121, 2.132, 2.144], "mean_distance_from_an_empty_site_of_Si_to_its_neighbours_Å": [2.322, 2.372, 2.423]}, "charge_-1": {"change_in_formation_energy_meV": [-215, 0, 189], "mean_distance_from_B_to_its_4_nearest_Ge_Å": [2.123, 2.134, 2.146], "mean_distance_from_an_empty_site_of_Si_to_its_neighbours_Å": [2.28, 2.325, 2.368]}, "charge_-2": {"change_in_formation_energy_meV": [null, 0, null], "mean_distance_from_B_to_its_4_nearest_Ge_Å": [null, 2.129, null], "mean_distance_from_an_empty_site_of_Si_to_its_neighbours_Å": [null, 2.243, null]}, "(0/-1)_above_the_valence_band_eV": [0.398, 0.404, 0.413], "(-1/-2)_above_the_valence_band_eV": [null, 0.854, null]}, "biaxial_strain_on_(0 0 1)_unless_another_is_named": {"strain_%": [-2.0, -1.0, 0.0, 1.0, 2.0], "stress_GPa": [-3.53, -1.71, 0.0, 1.6, 3.09], "volume_change_per_unit_strain": 1.29, "band_gap_eV": [0.855, 0.977, 1.096, 0.923, 0.755], "rise_of_the_valence_top_beyond_its_mean_slope_meV": [99, 47, 0, 88, 174], "what_spin–orbit_coupling_would_add_to_that_rise_meV": [1, 0, 0, -29, -40], "charge_0": {"plane": ["(0 0 1)", "(0 0 1)", null, "(0 1 0)", "(0 1 0)"], "change_in_formation_energy_meV": [-536, -236, 0, 116, 201], "mean_distance_from_B_to_its_4_nearest_Ge_Å": [2.119, 2.125, 2.132, 2.143, 2.154], "mean_distance_from_an_empty_site_of_Si_to_its_neighbours_Å": [2.285, 2.325, 2.372, 2.41, 2.464]}, "charge_-1": {"plane": ["(0 1 0)", "(0 1 0)", null, "(0 0 1)", "(0 0 1)"], "change_in_formation_energy_meV": [-565, -254, 0, 46, 58], "mean_distance_from_B_to_its_4_nearest_Ge_Å": [2.113, 2.123, 2.134, 2.142, 2.149], "mean_distance_from_an_empty_site_of_Si_to_its_neighbours_Å": [2.241, 2.286, 2.325, 2.363, 2.402]}, "charge_-2": {"change_in_formation_energy_meV": [null, null, 0, null, null], "mean_distance_from_B_to_its_4_nearest_Ge_Å": [null, null, 2.129, null, null], "mean_distance_from_an_empty_site_of_Si_to_its_neighbours_Å": [null, null, 2.243, null, null]}, "(0/-1)_above_the_valence_band_eV": [0.376, 0.386, 0.404, 0.334, 0.261], "(-1/-2)_above_the_valence_band_eV": [null, null, 0.854, null, null]}, "uniaxial_stress_along_[1 1 0]_unless_another_is_named": {"strain_%": [-1.0, 0.0, 1.0], "stress_GPa": [-1.62, 0.0, 1.55], "volume_change_per_unit_strain": 0.62, "band_gap_eV": [0.991, 1.096, 1.006], "rise_of_the_valence_top_beyond_its_mean_slope_meV": [71, 0, 42], "what_spin–orbit_coupling_would_add_to_that_rise_meV": [-24, 0, -8], "charge_0": {"direction": ["[1 -1 0]", null, "[1 1 0]"], "change_in_formation_energy_meV": [-174, 0, 29], "mean_distance_from_B_to_its_4_nearest_Ge_Å": [2.127, 2.132, 2.135], "mean_distance_from_an_empty_site_of_Si_to_its_neighbours_Å": [2.348, 2.372, 2.393]}, "charge_-1": {"direction": ["[1 0 -1]", null, "[1 1 0]"], "change_in_formation_energy_meV": [-178, 0, 19], "mean_distance_from_B_to_its_4_nearest_Ge_Å": [2.129, 2.134, 2.136], "mean_distance_from_an_empty_site_of_Si_to_its_neighbours_Å": [2.303, 2.325, 2.344]}, "charge_-2": {"change_in_formation_energy_meV": [null, 0, null], "mean_distance_from_B_to_its_4_nearest_Ge_Å": [null, 2.129, null], "mean_distance_from_an_empty_site_of_Si_to_its_neighbours_Å": [null, 2.243, null]}, "(0/-1)_above_the_valence_band_eV": [0.401, 0.404, 0.394], "(-1/-2)_above_the_valence_band_eV": [null, 0.854, null]}}, "run_times": ["HSE06 relaxation and search for lower states of the perfect supercell, in the DFT code (256 atoms): 55 s on one H200.", "HSE06 relaxation and search for lower states, in the DFT code, 2 runs (255 atoms): 64 to 72 s each on one H200.", "HSE06 relaxations and searches for lower states under strain of the perfect supercell, in the DFT code, 5 runs (256 atoms): 92 to 180 s each on one H200.", "HSE06 relaxations and searches for lower states under strain of the perfect supercell, in the DFT code (256 atoms): 205 s on one H100.", "HSE06 relaxations and searches for lower states under strain, in the DFT code, 2 runs (255 atoms): 14,890 to 15,518 s each on 32 vCPUs (Intel Xeon).", "HSE06 relaxation and search for lower states, in the DFT code, 2 runs (255 atoms): 2,248 to 2,458 s each on 32 vCPUs (AMD EPYC, Intel Xeon).", "r²SCAN relaxation and search for lower states of the perfect supercell, in the DFT code (256 atoms): 131 s on 32 vCPUs (AMD EPYC).", "r²SCAN relaxation, in the DFT code, 7 runs (255 atoms): 264 to 699 s each on 16 vCPUs (AMD EPYC, Intel Xeon).", "HSE06 relaxation, in the DFT code (255 atoms): 29 s on one H100.", "HSE06 relaxation, in the DFT code, 3 runs (255 atoms): 17 to 34 s each on one H200.", "DD-r²SCAN relaxation and search for lower states of the perfect supercell, in the DFT code (256 atoms): 74 s on one H200.", "DD-r²SCAN relaxation and search for lower states, in the DFT code, 3 runs (255 atoms): 93 to 134 s each on one H100.", "r²SCAN relaxation and search for lower states, in the DFT code, 3 runs (255 atoms): 668 to 1,516 s each on 32 vCPUs (Intel Xeon)."]}